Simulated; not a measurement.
{"material": "Fm-3m Ir(100) on Fm-3m LaN(100)", "family": "metals on semiconductors and insulators", "design": {"substrate": "LaN", "film": "Ir", "fit": 1}, "method": "One abrupt interface between two stoichiometric slabs in vacuum, at 0 K, with the film strained to the substrate. Indices are on the axes of each space group's standard setting. Each crystal was relaxed beforehand in r²SCAN+rVV10 in VASP. The learned potential PET-MAD ranked its faces and endings, and with D3 chose the arrangement, and but for magnetic metals and some other magnets set the film's thinning and inner displacements and each slab's far face, which DFT holds as they are. r²SCAN+rVV10 in our DFT code (PAW, 480 eV, dipole correction) relaxed up to 6 Å on each side of the interface, and the same atoms of each slab alone, for up to three pairs of endings. The values are those of the pair with the highest work of separation less the cost of its two cuts, which is the potential's less what the bare slabs gain in DFT. Band edges are those of the unstrained bulk crystals in HSE06, plus any spin–orbit shift from r²SCAN in VASP, lined up by the atoms' potentials in each slab's middle, and followed to the interface along any field there.", "check_against_measurements": {"summary": "The barriers were compared with published measurements on 249 pairs, whatever face was measured and with a pair's two barriers related by its measured gap, and were 0.45 eV off for electrons and 0.53 for holes (root mean square), with the largest misses on wide gaps. Their differences between two substrates under one metal beat predicting none, though for electrons only narrowly without the gaps of over 5 eV, but those between two metals on one substrate didn't: they were 0.44 eV off against 0.38, though 70% of those measured at 0.2 eV or more had the right sign. The works were compared with those of 62 pairs, mostly from liquid drops on ceramics or glass and then raised by 28% (the median by which the solid metals' calculated surface energies exceed their liquids' measured surface tensions), and were 0.76 J/m² too high on average, most of all on nitrides, SiC and diamond, and their differences were worse than predicting none (1.04 against 0.54 J/m²). The dipole is unchecked. Where two metals' barriers were calculated to differ by 0.65 eV or more, the measured difference was typically a third of that, so a ranking of metals is the calculation's, and may not hold in real contacts. The 25 electron barriers that were calculated at 0.6 eV or less, with 1.5 eV or more for holes, were 0.5 eV too low on average. About a fifth of the library was added after this comparison: most of its magnets, ordered alloys and semimetals, every crystal of over 24 atoms, and those with Pr, Nd or a noble gas. Eleven electron barriers with those metals, seven of them Cr's, were then 0.77 eV off, or 0.43 without Cr on BN, which was 2.2 eV too low. Three more were stopped unfinished.", "properties": {"electron barrier": {"bar": "missed, with an error in a change of substrate of 0.63 eV, against a bar of 0.40 and 1.31 for predicting no change", "least_change_taken_as_resolved": "0.65 eV"}, "hole barrier": {"bar": "missed, with an error in a change of substrate of 0.80 eV, against a bar of 0.40 and 1.71 for predicting no change", "least_change_taken_as_resolved": "0.8 eV"}}, "failed": {"a barrier's change between two metals on one substrate": "an error of 0.44 eV, against a bar of 0.40 and 0.38 for predicting no change", "work of separation": "an error in a change of 1.04 J/m², against a bar of 0.45 and 0.54 for predicting no change"}}, "known_limit": "Against measurements of liquid metals on crystals with a gap, this method's works of separation did worse than predicting no change. They are those of ideal, clean faces, and can be many times the measured ones, above all on diamond, SiC and nitrides. Our DFT code often warns that a k-mesh, which is shifted off Γ, lacks the crystal's symmetry. For 107 bulk crystals with that warning, the HSE06 gaps were within 0.1 eV of VASP's. Its effect on the slabs is untested.", "warnings": ["Nothing tests how far the two crystals would react in time, or whether this interface could be grown. Other faces, endings or oxygen contents can give very different values."], "caution": "Some of these results are doubtful; see the notes after them.", "substrate": {"formula": "LaN", "space_group": "Fm-3m", "lattice_lengths_A": [5.29, 5.29, 5.29], "face": "(100)", "cells_in_the_ending": 1, "outer_planes_before_relaxing": "LaN, LaN at 2.6 Å", "on_the_relaxed_bare_face": "each element's outermost atom lies at a depth of 0.0 Å for La and 0.2 Å for N", "hse06_gap_eV": 0.64, "r2scan_rvv10_gap_without_spin_orbit_coupling_eV": 0.13, "spin_orbit_coupling_included": true, "bare_ionisation_energy_eV": 3.45, "bare_electron_affinity_eV": 2.81}, "film": {"formula": "Ir", "space_group": "Fm-3m", "lattice_lengths_A": [3.833, 3.833, 3.833], "face": "(100)", "cells_in_the_ending": 1, "outer_planes_before_relaxing": "Ir, Ir at 1.9 Å", "note": "The lattice lengths are the unstrained crystal's, and the bare levels the strained film's.", "bare_work_function_eV": 5.75}, "fit": "2 cells of Ir(100) on 1 of LaN(100), with [010] along [011], in 14.0 Å² and 32 atoms; the film is strained by −2.4% and −2.4% in the plane and +1.8% along its normal", "values": {"electron_barrier_eV": -0.15, "hole_barrier_eV": 0.8, "work_of_separation_J_per_m2": 2.59, "shortest_distance_across_A": 2.13, "interface_dipole_eV": 3.09}, "standard_errors": {"electron_barrier_eV": 0.2, "hole_barrier_eV": 0.2, "interface_dipole_eV": 0.2}, "definitions": {"electron_barrier_eV": "The substrate's conduction edge less the Fermi level.", "hole_barrier_eV": "The Fermi level less the substrate's valence edge.", "work_of_separation_J_per_m2": "The energy to part the interface into two relaxed slabs, with the film still strained.", "shortest_distance_across_A": "The shortest distance between an atom of the substrate and one of the film.", "interface_dipole_eV": "How far joining raises the film's levels against the substrate's, from where a common vacuum level puts them.", "standard_errors": "Rough allowances for tied endings, a field in a slab, charge in r²SCAN's bands or a semimetal's gap on the k-mesh. They aren't statistical, and leave out the method's own error."}, "search": ["the learned potential PET-MAD, with D3's dispersion, relaxed 32 placings, and has a work of separation of 2.54 J/m² for this one", "LaN ends, before relaxing and in one cell of its face, in LaN, LaN at 2.6 Å"], "other_endings": [], "bonding": "shortest distance across 2.13 Å (Ir–N, the film's atom first); contacts within 1.17 times their covalent radii and 0.7 Å of both atoms' shortest: Ir–N 7.1 per nm² at 2.13 Å, Ir–La 7.1 per nm² at 2.67 Å", "structure": {"cell_A": [[3.741, 0.0, 0.0], [0.0, 3.741, 0.0], [0.0, 0.0, 48.0]], "symbols": "La N La N La N La N La N La N La N La N La N Ir Ir Ir Ir Ir Ir Ir Ir Ir Ir Ir Ir Ir Ir", "substrate_atoms": 18, "positions_from_the_learned_potential_A": [[0.0, 0.0, 6.53], [1.86, 1.86, 6.63], [1.87, 1.87, 9.06], [3.74, 0.0, 8.98], [0.0, 0.0, 11.66], [1.87, 1.87, 11.66], [1.87, 1.87, 14.3], [0.0, 0.0, 14.3], [0.0, 0.0, 16.95], [1.87, 1.87, 16.95], [1.87, 1.87, 19.59], [0.0, -0.0, 19.59], [0.0, 0.0, 22.24], [1.87, 1.87, 22.24], [1.87, 1.87, 24.8], [0.0, 0.0, 24.78], [3.74, 3.73, 27.31], [1.88, 1.87, 27.38], [1.88, 1.87, 41.47], [1.88, 3.74, 39.59], [1.88, 1.87, 37.64], [1.88, 3.74, 35.68], [1.88, 1.87, 33.71], [1.88, 3.74, 31.77], [1.87, 1.86, 29.47], [0.01, 3.74, 41.47], [0.01, 1.87, 39.59], [0.0, 3.74, 37.64], [0.0, 1.87, 35.68], [0.01, 3.74, 33.74], [0.0, 1.87, 31.77], [0.01, 3.74, 29.99]], "relaxed_positions_A": [[0.0, 0.0, 6.53], [1.86, 1.86, 6.63], [1.87, 1.87, 9.06], [3.74, 0.0, 8.98], [0.0, 0.0, 11.66], [1.87, 1.87, 11.66], [1.87, 1.87, 14.3], [0.0, 0.0, 14.3], [0.0, 0.0, 16.95], [1.87, 1.87, 16.95], [1.87, 1.87, 19.59], [0.0, 0.0, 19.59], [0.0, 0.0, 22.24], [1.87, 1.87, 22.24], [1.87, 1.87, 24.86], [0.0, 0.01, 24.83], [3.74, 3.74, 27.4], [1.87, 1.87, 27.47], [1.88, 1.87, 41.56], [1.88, 3.74, 39.68], [1.87, 1.87, 37.73], [1.87, 3.74, 35.76], [1.87, 1.87, 33.79], [1.87, 3.74, 31.86], [1.87, 1.87, 29.61], [0.01, 3.74, 41.56], [0.01, 1.87, 39.68], [0.0, 3.74, 37.73], [0.0, 1.87, 35.76], [0.0, 3.74, 33.84], [0.0, 1.87, 31.86], [0.0, 3.74, 30.07]], "largest_force_eV_per_A": 0.046}, "notes_on_the_results": {"warnings": ["The Fermi level has reached r²SCAN's own conduction band, whose carriers hold it back, so the barriers are less sure. The edges are read just behind the relaxed atoms.", "A negative barrier's size isn't reliable, since the edges were corrected after the charge had settled, and the k-mesh misses the band's extremum. It means that there is little or no barrier, and that the other is about the gap."]}, "run_times": ["structure search with the learned potential PET-MAD and D3 (32 atoms): 87 s on 16 vCPUs (AMD EPYC).", "r²SCAN+rVV10 potentials and edges of a bulk crystal in our DFT code (2 atoms): 3 s on 16 vCPUs (AMD EPYC).", "HSE06 band edges of a bulk crystal in our DFT code (2 atoms): 4 s on 16 vCPUs (AMD EPYC).", "r²SCAN+rVV10 relaxation of a slab in our DFT code, 3 runs (14 to 32 atoms): 21 to 60 s each on 16 vCPUs (AMD EPYC).", "r²SCAN+rVV10 single point of a slab in our DFT code, 3 runs (14 to 32 atoms): 22 to 125 s each on 16 vCPUs (AMD EPYC)."]}